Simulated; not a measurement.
{"property": "how strain changes a point defect's energies", "host": "silicon", "formula": "Si", "defect": "Ga on a site of Si paired with an interstitial Fe", "symbol": "Ga_Si–Fe_i", "method": "Plane-wave PAW DFT, in a supercell of 256 sites with one k-point away from Γ, Gaussian smearing of 0.01 eV and no symmetry, at 0 K and without vibrations, dispersion or spin–orbit coupling. Each charge starts from its own lowest site, structure and spin, which a search of many sites, rebonded shapes and random moves had found in r²SCAN and HSE06, without strain and with an older build. HSE06 relaxed the atoms to 0.005 eV/Å without strain, and to 0.01 at each strain of the series. DD-r²SCAN and r²SCAN each moved the atoms again, without strain. Each method has its own lattice and elastic constants, and its cutoff's middle is 390 eV in HSE06, 570 eV in DD-r²SCAN and 570 eV in r²SCAN. DD-r²SCAN is a dielectric-dependent global hybrid on r²SCAN, whose 8.5% of exact exchange is the inverse of r²SCAN's optical permittivity. G₀W₀ gives only the slope of the host's gap, on r²SCAN's orbitals and lattice and among 6×6×6 k-points, and warned that its gap or screening isn't converged. Each relaxed cell was searched for lower electronic states, with an open shell's net spin held. A strained one starts from the unstrained structure and magnetic order, so another form may come lower under strain. Dipoles come from the stress less the perfect supercell's, averaged over the defect's own symmetry. Charged formation energies have Kumagai and Oba's correction, with r²SCAN's static permittivity and its slope in the strain. Their dipoles take the band edge's own slope, in place of the program's estimated offset.", "known_error": "Against measurements, and as a share of their mean size, HSE06 missed the volumes of 12 dopants in Si, Ge, GaAs and diamond by 20% on average, the pressure shifts of 16 levels in Si, Ge, GaAs and InP by 19%, and the traceless dipoles of 6 defects in Si and diamond by 26%, with every clear sign right. Most of those levels' shifts are largely the band's own. No other host was checked, and so no oxide or nitride.", "definitions": "Strain and stress are positive in tension. The conventional cell's a lies along x and its b in the plane of x and y, and tensors are listed as xx, yy, zz, yz, xz and xy. The elastic dipole is minus the formation energy's slope in the strain, with the atoms' chemical potentials fixed. The relaxation volume is that energy's slope in the pressure, where 1 Å³ is 6.24 meV/GPa. It's the crystal's change of volume at a fixed number of sites. An atom's listed neighbours are only its nearest, and may leave out bonds that are over about a tenth longer. A charged defect's values depend on where its electrons go, and have the Fermi level tied to the valence band's top unless they name the conduction band. Where a strain splits either edge, dipoles and slopes take its mean, while the series takes the highest valence state and the lowest conduction one. Under biaxial strain the crystal is a film on the named plane with a free face, and under uniaxial stress a bar along the named direction with free sides, both by linear elasticity. Slopes are for the printed orientation under each equivalent plane or direction. The series takes at each sign the one that lowers the energy most, as if the defect could turn. Each charge is oriented and turned by itself, so the difference of two charges' printed slopes needn't be a level's.", "notes": [], "host_crystal": {"space_group": "Fd-3m", "a_b_c_Å": {"HSE06": [5.439, 5.439, 5.439], "DD-r²SCAN": [5.438, 5.438, 5.438], "r²SCAN": [5.444, 5.444, 5.444]}, "volume_per_atom_Å3": {"HSE06": 20.11, "DD-r²SCAN": 20.1, "r²SCAN": 20.17}, "bulk_modulus_GPa": {"HSE06": 98, "DD-r²SCAN": 99, "r²SCAN": 97}, "elastic_constants_in_HSE06_GPa": {"C11": 169, "C12": 63, "C44": 81}, "band_gap_eV": {"HSE06": 1.14, "DD-r²SCAN": 1.13, "r²SCAN": 0.77}, "gap_under_pressure_meV_per_GPa": {"HSE06": -17.8, "DD-r²SCAN": -17.0, "r²SCAN": -17.7, "G₀W₀": -15.4}, "dipole_to_add_per_unit_charge_for_the_conduction_band_in_HSE06_eV": [-1.7, -1.7, -1.7, 0.0, 0.0, 0.0]}, "states": [{"charge": 1, "net_spin_μB": 4, "structure_in_HSE06": {"point_group_within_0.04_Å": "m", "in_words": "One Ga has 4 Si at 2.33 to 2.49 Å and 1 Fe at 2.44 Å, and lies 0.20 Å from a site of Si, which in the perfect crystal has 4 neighbours at a mean 2.35 Å. One Fe lies between the sites, with 1 Ga at 2.44 Å and 9 Si at 2.46 to 2.88 Å. The largest moments, in μB, are 3.12 on Fe.", "nearest_atoms_Å": ["Ga 0.67 0.67 0.77", "Fe -0.67 -0.67 -0.77", "Si 2.04 2.04 2.08", "Si -0.81 -0.81 2.02", "Si 0.62 -2.24 -2.16", "Si -2.24 0.62 -2.16", "Si 1.95 -0.81 -0.77", "Si -0.81 1.95 -0.77", "Si -2.18 -2.18 0.65", "Si -0.79 -0.79 -3.48", "Si -0.78 -3.54 -0.74", "Si -3.54 -0.78 -0.74"]}, "Bader_charges_and_volumes_in_HSE06": "Ga +0.13 e and 18.2 Å³; Fe +0.62 e and 12.3 Å³", "elastic_dipole_eV": {"HSE06": [6.1, 6.1, 6.3, 0.5, 0.5, 0.9], "DD-r²SCAN": [5.1, 5.1, 5.4, 0.2, 0.2, 1.1], "r²SCAN": [4.4, 4.4, 4.6, 0.0, 0.0, 1.2]}, "relaxation_volume_Å3": {"HSE06": 10.1, "DD-r²SCAN": 8.4, "r²SCAN": 7.3}, "relaxation_volume_with_the_Fermi_level_at_the_conduction_band_Å3": {"HSE06": 7.3, "DD-r²SCAN": 5.7, "r²SCAN": 4.5}, "slopes_of_the_formation_energy": {"meV_per_%_of_biaxial_strain": {"(0 0 1)": {"HSE06": -76, "DD-r²SCAN": -63, "r²SCAN": -54}, "(0 1 0), (1 0 0)": {"HSE06": -79, "DD-r²SCAN": -67, "r²SCAN": -57}}, "meV_per_%_of_strain_under_uniaxial_stress": {"[1 1 0]": {"HSE06": -45, "DD-r²SCAN": -42, "r²SCAN": -38}, "[1 -1 0]": {"HSE06": -25, "DD-r²SCAN": -17, "r²SCAN": -12}, "[1 0 -1], [0 1 -1]": {"HSE06": -32, "DD-r²SCAN": -29, "r²SCAN": -27}, "[0 1 1], [1 0 1]": {"HSE06": -42, "DD-r²SCAN": -34, "r²SCAN": -27}}}}, {"charge": 0, "net_spin_μB": 3, "structure_in_HSE06": {"point_group_within_0.04_Å": "3m", "in_words": "One Ga has 4 Si at 2.33 to 2.44 Å and 1 Fe at 2.49 Å, and lies 0.19 Å from a site of Si, which in the perfect crystal has 4 neighbours at a mean 2.35 Å. One Fe lies between the sites, with 3 Si at 2.44 Å, 1 Ga at 2.49 Å and 6 Si at 2.69 to 2.79 Å. The largest moments, in μB, are 2.68 on Fe.", "nearest_atoms_Å": ["Ga 0.72 0.72 0.72", "Fe -0.72 -0.72 -0.72", "Si 2.06 2.06 2.06", "Si 1.98 -0.76 -0.76", "Si -0.76 1.98 -0.76", "Si -0.76 -0.76 1.98", "Si 0.63 -2.16 -2.16", "Si -2.16 0.63 -2.16", "Si -2.16 -2.16 0.63", "Si -0.75 -0.75 -3.51", "Si -0.75 -3.51 -0.75", "Si -3.51 -0.75 -0.75"]}, "Bader_charges_and_volumes_in_HSE06": "Ga +0.16 e and 17.8 Å³; Fe +0.42 e and 12.6 Å³", "elastic_dipole_eV": {"HSE06": [4.8, 4.8, 4.8, 0.6, 0.6, 0.6], "DD-r²SCAN": [4.1, 4.1, 4.1, 0.5, 0.5, 0.5], "r²SCAN": [3.4, 3.4, 3.4, 0.4, 0.4, 0.4]}, "relaxation_volume_Å3": {"HSE06": 7.9, "DD-r²SCAN": 6.6, "r²SCAN": 5.6}, "slopes_of_the_formation_energy": {"meV_per_%_of_biaxial_strain": {"(0 0 1), (0 1 0), (1 0 0)": {"HSE06": -61, "DD-r²SCAN": -52, "r²SCAN": -43}}, "meV_per_%_of_strain_under_uniaxial_stress": {"[1 1 0], [0 1 1], [1 0 1]": {"HSE06": -34, "DD-r²SCAN": -30, "r²SCAN": -25}, "[1 -1 0], [1 0 -1], [0 1 -1]": {"HSE06": -22, "DD-r²SCAN": -19, "r²SCAN": -16}}}}], "levels": [{"transition": "(+1/0)", "above_the_valence_band_eV": {"HSE06": 0.24, "DD-r²SCAN": 0.18, "r²SCAN": 0.03}, "growth_of_its_distance_from_the_valence_band_meV_per_GPa": {"HSE06": -14, "DD-r²SCAN": -11, "r²SCAN": -10}, "growth_of_its_distance_from_the_conduction_band_meV_per_GPa": {"HSE06": -4, "DD-r²SCAN": -6, "r²SCAN": -7}}], "agreement_of_the_methods": "Each of the defect's volumes and slopes has 3 methods. Of the 14 that aren't close to zero, they agree on every sign, and their range is a median 29% of the largest size. They agree on the order of the charges' volumes.", "series_in_HSE06": {"hydrostatic_pressure": {"volume_change_%": [-1.5, 0.0, 1.5], "pressure_GPa": [1.52, 0.0, -1.42], "band_gap_eV": [1.109, 1.136, 1.162], "charge_+1": {"change_in_formation_energy_meV": [94, 0, -91], "the_same_at_the_conduction_band_meV": [67, 0, -65], "mean_distance_from_Ga_to_its_4_nearest_Si_Å": [2.426, 2.439, 2.452], "mean_distance_from_Fe_to_its_1_nearest_Ga_Å": [2.43, 2.436, 2.441]}, "charge_0": {"change_in_formation_energy_meV": [74, 0, -72], "mean_distance_from_Ga_to_its_4_nearest_Si_Å": [2.399, 2.411, 2.423], "mean_distance_from_Fe_to_its_6_nearest_Si_Å": [2.556, 2.569, 2.581]}, "(+1/0)_above_the_valence_band_eV": [0.217, 0.237, 0.257]}, "biaxial_strain_on_(0 0 1)_unless_another_is_named": {"strain_%": [-2.0, -1.0, 0.0, 1.0, 2.0], "stress_GPa": [-3.92, -1.9, 0.0, 1.8, 3.49], "volume_change_per_unit_strain": 1.26, "band_gap_eV": [0.89, 1.015, 1.136, 0.965, 0.799], "rise_of_the_valence_top_beyond_its_mean_slope_meV": [97, 46, 0, 86, 169], "what_spin–orbit_coupling_would_add_to_that_rise_meV": [0, 0, 0, -14, -16], "charge_+1": {"plane": ["(0 0 1)", "(0 0 1)", null, "(0 1 0)", "(0 1 0)"], "change_in_formation_energy_meV": [241, 120, 0, 6, 6], "the_same_at_the_conduction_band_meV": [-5, -1, 0, -165, -331], "mean_distance_from_Ga_to_its_4_nearest_Si_Å": [2.42, 2.429, 2.439, 2.45, 2.462], "mean_distance_from_Fe_to_its_1_nearest_Ga_Å": [2.434, 2.435, 2.436, 2.442, 2.449]}, "charge_0": {"change_in_formation_energy_meV": [120, 60, 0, -62, -125], "mean_distance_from_Ga_to_its_4_nearest_Si_Å": [2.392, 2.401, 2.411, 2.421, 2.433], "mean_distance_from_Fe_to_its_6_nearest_Si_Å": [2.549, 2.559, 2.569, 2.579, 2.591]}, "(+1/0)_above_the_valence_band_eV": [0.116, 0.177, 0.237, 0.17, 0.106]}, "uniaxial_stress_along_[1 1 0]_unless_another_is_named": {"strain_%": [-1.0, 0.0, 1.0], "stress_GPa": [-1.76, 0.0, 1.7], "volume_change_per_unit_strain": 0.59, "band_gap_eV": [1.027, 1.136, 1.048], "rise_of_the_valence_top_beyond_its_mean_slope_meV": [74, 0, 40], "what_spin–orbit_coupling_would_add_to_that_rise_meV": [-13, 0, -5], "charge_+1": {"direction": ["[1 -1 0]", null, "[1 1 0]"], "change_in_formation_energy_meV": [97, 0, -6], "the_same_at_the_conduction_band_meV": [-12, 0, -94], "mean_distance_from_Ga_to_its_4_nearest_Si_Å": [2.436, 2.439, 2.445], "mean_distance_from_Fe_to_its_1_nearest_Ga_Å": [2.436, 2.436, 2.437]}, "charge_0": {"direction": ["[1 -1 0]", null, "[1 1 0]"], "change_in_formation_energy_meV": [22, 0, -35], "mean_distance_from_Ga_to_its_4_nearest_Si_Å": [2.407, 2.411, 2.416], "mean_distance_from_Fe_to_its_6_nearest_Si_Å": [2.561, 2.569, 2.571]}, "(+1/0)_above_the_valence_band_eV": [0.162, 0.237, 0.209]}}, "run_times": ["HSE06 relaxation and search for lower states of the perfect supercell, in the DFT code (256 atoms): 30 s on one H200.", "HSE06 relaxation and search for lower states, in the DFT code, 2 runs (257 atoms): 70 to 74 s each on one H100.", "HSE06 relaxations and searches for lower states under strain of the perfect supercell, in the DFT code, 3 runs (256 atoms): 59 to 105 s each on one H100.", "HSE06 relaxations and searches for lower states under strain of the perfect supercell, in the DFT code, 2 runs (256 atoms): 61 to 65 s each on one H200.", "HSE06 relaxations and searches for lower states under strain, in the DFT code, 2 runs (257 atoms): 502 to 507 s each on one H100.", "DD-r²SCAN relaxation and search for lower states of the perfect supercell, in the DFT code (256 atoms): 62 s on one H200.", "DD-r²SCAN relaxation and search for lower states, in the DFT code, 2 runs (257 atoms): 111 to 113 s each on one H100.", "r²SCAN relaxation and search for lower states of the perfect supercell, in the DFT code (256 atoms): 229 s on 16 vCPUs (AMD EPYC).", "r²SCAN relaxation and search for lower states, in the DFT code, 2 runs (257 atoms): 1,008 to 1,108 s each on 16 vCPUs (AMD EPYC 9755)."]}